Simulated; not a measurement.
{"material": "Pm-3m YbIn(110) on F-43m InSb(110)", "family": "metals on semiconductors and insulators", "design": {"substrate": "InSb", "film": "YbIn", "fit": 1}, "method": "One abrupt interface between two stoichiometric slabs in vacuum, at 0 K, with the film strained to the substrate. Indices are on the axes of each space group's standard setting. Each crystal was relaxed beforehand in r²SCAN+rVV10 in VASP. The learned potential PET-MAD ranked its faces and endings, and with D3 chose the arrangement, and but for magnetic metals and some other magnets set the film's thinning and inner displacements and each slab's far face, which DFT holds as they are. r²SCAN+rVV10 in our DFT code (PAW, 480 eV, dipole correction) relaxed up to 6 Å on each side of the interface, and the same atoms of each slab alone, for up to three pairs of endings. The values are those of the pair with the highest work of separation less the cost of its two cuts, which is the potential's less what the bare slabs gain in DFT. Band edges are those of the unstrained bulk crystals in HSE06, plus any spin–orbit shift from r²SCAN in VASP, lined up by the atoms' potentials in each slab's middle, and followed to the interface along any field there.", "check_against_measurements": {"summary": "The barriers were compared with published measurements on 249 pairs, whatever face was measured and with a pair's two barriers related by its measured gap, and were 0.45 eV off for electrons and 0.53 for holes (root mean square), with the largest misses on wide gaps. Their differences between two substrates under one metal beat predicting none, though for electrons only narrowly without the gaps of over 5 eV, but those between two metals on one substrate didn't: they were 0.44 eV off against 0.38, though 70% of those measured at 0.2 eV or more had the right sign. The works were compared with those of 62 pairs, mostly from liquid drops on ceramics or glass and then raised by 28% (the median by which the solid metals' calculated surface energies exceed their liquids' measured surface tensions), and were 0.76 J/m² too high on average, most of all on nitrides, SiC and diamond, and their differences were worse than predicting none (1.04 against 0.54 J/m²). The dipole is unchecked. Where two metals' barriers were calculated to differ by 0.65 eV or more, the measured difference was typically a third of that, so a ranking of metals is the calculation's, and may not hold in real contacts. The 25 electron barriers that were calculated at 0.6 eV or less, with 1.5 eV or more for holes, were 0.5 eV too low on average. About a fifth of the library was added after this comparison: most of its magnets, ordered alloys and semimetals, every crystal of over 24 atoms, and those with Pr, Nd or a noble gas. Eleven electron barriers with those metals, seven of them Cr's, were then 0.77 eV off, or 0.43 without Cr on BN, which was 2.2 eV too low. Three more were stopped unfinished.", "properties": {"electron barrier": {"bar": "missed, with an error in a change of substrate of 0.63 eV, against a bar of 0.40 and 1.31 for predicting no change", "least_change_taken_as_resolved": "0.65 eV"}, "hole barrier": {"bar": "missed, with an error in a change of substrate of 0.80 eV, against a bar of 0.40 and 1.71 for predicting no change", "least_change_taken_as_resolved": "0.8 eV"}}, "failed": {"a barrier's change between two metals on one substrate": "an error of 0.44 eV, against a bar of 0.40 and 0.38 for predicting no change", "work of separation": "an error in a change of 1.04 J/m², against a bar of 0.45 and 0.54 for predicting no change"}}, "known_limit": "Against measurements of liquid metals on crystals with a gap, this method's works of separation did worse than predicting no change. They are those of ideal, clean faces, and can be many times the measured ones, above all on diamond, SiC and nitrides. Our DFT code often warns that a k-mesh, which is shifted off Γ, lacks the crystal's symmetry. For 107 bulk crystals with that warning, the HSE06 gaps were within 0.1 eV of VASP's. Its effect on the slabs is untested.", "warnings": ["Nothing tests how far the two crystals would react in time, or whether this interface could be grown. Other faces, endings or oxygen contents can give very different values."], "caution": "Some of these results are doubtful; see the notes after them.", "substrate": {"formula": "InSb", "space_group": "F-43m", "lattice_lengths_A": [6.528, 6.528, 6.528], "face": "(110)", "cells_in_the_ending": 1, "outer_planes_before_relaxing": "InSb, InSb at 2.3 Å", "on_the_relaxed_bare_face": "each element's outermost atom lies at a depth of 0.0 Å for Sb and 0.8 Å for In", "hse06_gap_eV": 0.09, "r2scan_rvv10_gap_without_spin_orbit_coupling_eV": 0.09, "spin_orbit_coupling_included": true, "bare_ionisation_energy_eV": 4.59, "bare_electron_affinity_eV": 4.5}, "film": {"formula": "YbIn", "space_group": "Pm-3m", "lattice_lengths_A": [3.741, 3.741, 3.741], "face": "(110)", "cells_in_the_ending": 1, "outer_planes_before_relaxing": "YbIn, YbIn at 2.6 Å", "on_the_relaxed_bare_face": "each element's outermost atom lies at a depth of 0.0 Å for Yb and 0.1 Å for In", "note": "The lattice lengths are the unstrained crystal's, and the bare levels the strained film's.", "bare_work_function_eV": 3.68}, "fit": "3 cells of YbIn(110) on 2 of InSb(110), with [1-11] along [001], in 60.3 Å² and 70 atoms; the film is strained by +0.7% and +0.7% in the plane and −0.2% along its normal", "values": {"electron_barrier_eV": -0.28, "hole_barrier_eV": 0.36, "work_of_separation_J_per_m2": 1.31, "shortest_distance_across_A": 2.91, "interface_dipole_eV": -0.54}, "standard_errors": {"electron_barrier_eV": 0.28, "hole_barrier_eV": 0.28, "interface_dipole_eV": 0.28}, "definitions": {"electron_barrier_eV": "The substrate's conduction edge less the Fermi level.", "hole_barrier_eV": "The Fermi level less the substrate's valence edge.", "work_of_separation_J_per_m2": "The energy to part the interface into two relaxed slabs, with the film still strained.", "shortest_distance_across_A": "The shortest distance between an atom of the substrate and one of the film.", "interface_dipole_eV": "How far joining raises the film's levels against the substrate's, from where a common vacuum level puts them.", "standard_errors": "Rough allowances for tied endings, a field in a slab, charge in r²SCAN's bands or a semimetal's gap on the k-mesh. They aren't statistical, and leave out the method's own error."}, "search": ["the learned potential PET-MAD, with D3's dispersion, relaxed 32 placings, and has a work of separation of 1.23 J/m² for this one", "InSb ends, before relaxing and in one cell of its face, in InSb, InSb at 2.3 Å", "YbIn ends, before relaxing and in one cell of its face, in YbIn, YbIn at 2.6 Å", "the potential has no spin, and was given Ca in place of Yb"], "other_endings": [], "bonding": "shortest distance across 2.91 Å (In–In, the film's atom first); contacts within 1.17 times their covalent radii and 0.7 Å of both atoms' shortest: In–In 3.3 per nm² at 2.91–3.01 Å, In–Sb 3.3 per nm² at 2.94–3.28 Å, Yb–Sb 6.6 per nm² at 3.14–3.54 Å, Yb–In 5.0 per nm² at 3.19–3.49 Å", "structure": {"cell_A": [[0.0, 6.528, 0.0], [-9.231, 0.0, 0.0], [0.0, 0.0, 48.0]], "symbols": "In Sb In Sb In Sb In Sb In Sb In Sb In Sb In Sb In Sb In Sb In Sb In Sb In Sb In Sb In Sb In Sb In Sb In Sb In Sb In Sb Yb In Yb In Yb In Yb In Yb In Yb In Yb In Yb In Yb In Yb In Yb In Yb In Yb In Yb In Yb In", "substrate_atoms": 40, "positions_from_the_learned_potential_A": [[-2.31, 3.73, 7.51], [-4.62, 5.1, 6.7], [-4.61, 6.47, 9.2], [-2.3, 1.58, 9.29], [-2.31, 3.26, 11.56], [-4.62, 4.9, 11.56], [-4.62, 0.0, 13.87], [-2.31, 1.63, 13.87], [-2.31, 3.26, 16.18], [-4.62, 4.9, 16.18], [-4.62, 0.0, 18.49], [-2.31, 1.63, 18.49], [-2.31, 3.26, 20.8], [-4.62, 4.9, 20.8], [-4.62, 0.0, 23.1], [-2.31, 1.63, 23.1], [-2.3, 3.24, 25.43], [-4.6, 4.89, 25.4], [-4.82, 6.29, 27.81], [-2.42, 1.59, 27.79], [-6.93, 3.73, 7.51], [-9.23, 5.1, 6.7], [-9.22, 6.47, 9.2], [-6.92, 1.58, 9.29], [-6.92, 3.26, 11.56], [0.0, 4.9, 11.56], [0.0, 0.0, 13.87], [-6.92, 1.63, 13.87], [-6.92, 3.26, 16.18], [0.0, 4.9, 16.18], [0.0, 0.0, 18.49], [-6.92, 1.63, 18.49], [-6.92, 3.26, 20.8], [0.0, 4.9, 20.8], [0.0, 0.0, 23.1], [-6.92, 1.63, 23.1], [-6.92, 3.32, 25.31], [-0.01, 4.91, 25.46], [-9.14, 0.04, 27.76], [-6.9, 1.8, 27.66], [-8.03, 4.2, 41.3], [-8.03, 0.93, 40.97], [-6.48, 6.38, 38.3], [-0.33, 5.29, 38.58], [-8.03, 4.2, 35.67], [-8.03, 0.93, 35.67], [-6.4, 0.09, 33.12], [-0.18, 5.35, 32.93], [-8.13, 3.87, 29.79], [-8.16, 0.51, 30.54], [-1.87, 6.37, 41.3], [-1.87, 3.11, 40.97], [-0.33, 2.02, 38.3], [-3.4, 0.94, 38.58], [-1.87, 6.37, 35.67], [-1.87, 3.11, 35.67], [-0.25, 2.08, 33.04], [-3.3, 0.91, 32.73], [-2.07, 5.92, 30.09], [-1.79, 2.68, 30.45], [-4.95, 2.02, 41.3], [-4.95, 5.28, 40.97], [-3.41, 4.2, 38.3], [-6.48, 3.11, 38.58], [-4.95, 2.02, 35.67], [-4.95, 5.28, 35.67], [-3.35, 4.17, 32.98], [-6.51, 3.38, 32.85], [-4.95, 2.11, 30.11], [-5.25, 5.38, 30.55]], "relaxed_positions_A": [[-2.31, 3.73, 7.51], [-4.62, 5.1, 6.7], [-4.61, 6.47, 9.2], [-2.3, 1.58, 9.29], [-2.31, 3.26, 11.56], [-4.62, 4.9, 11.56], [-4.62, 0.0, 13.87], [-2.31, 1.63, 13.87], [-2.31, 3.26, 16.18], [-4.62, 4.9, 16.18], [-4.62, 0.0, 18.49], [-2.31, 1.63, 18.49], [-2.31, 3.26, 20.8], [-4.62, 4.9, 20.8], [-4.62, 0.0, 23.1], [-2.31, 1.63, 23.1], [-2.28, 3.25, 25.44], [-4.59, 4.9, 25.4], [-4.78, 6.35, 27.79], [-2.38, 1.6, 27.8], [-6.93, 3.73, 7.51], [-9.23, 5.1, 6.7], [-9.22, 6.47, 9.2], [-6.92, 1.58, 9.29], [-6.92, 3.26, 11.56], [0.0, 4.9, 11.56], [0.0, 0.0, 13.87], [-6.92, 1.63, 13.87], [-6.92, 3.26, 16.18], [0.0, 4.9, 16.18], [0.0, 0.0, 18.49], [-6.92, 1.63, 18.49], [-6.92, 3.26, 20.8], [0.0, 4.9, 20.8], [0.0, 0.0, 23.1], [-6.92, 1.63, 23.1], [-6.91, 3.31, 25.35], [0.0, 4.92, 25.43], [-9.14, -0.09, 27.83], [-6.95, 1.83, 27.73], [-8.04, 4.12, 41.19], [-8.04, 0.86, 40.86], [-6.49, 6.3, 38.19], [-0.34, 5.21, 38.47], [-8.03, 4.12, 35.56], [-8.03, 0.86, 35.56], [-6.42, -0.13, 33.04], [-0.23, 5.28, 32.9], [-8.1, 3.91, 30.0], [-8.08, 0.61, 30.56], [-1.88, 6.29, 41.19], [-1.88, 3.03, 40.86], [-0.34, 1.95, 38.19], [-3.41, 0.86, 38.47], [-1.88, 6.3, 35.56], [-1.88, 3.03, 35.56], [-0.32, 2.01, 32.96], [-3.38, 0.91, 32.83], [-1.99, 6.11, 30.22], [-1.88, 2.89, 30.39], [-4.96, 1.94, 41.19], [-4.96, 5.21, 40.86], [-3.42, 4.12, 38.19], [-6.49, 3.04, 38.47], [-4.96, 1.95, 35.56], [-4.96, 5.21, 35.56], [-3.38, 4.16, 32.94], [-6.51, 3.12, 32.88], [-4.98, 1.99, 30.17], [-5.13, 5.24, 30.46]], "largest_force_eV_per_A": 0.042}, "notes_on_the_results": {"warnings": ["r²SCAN inverts InSb's bands, at least with spin–orbit coupling, so its shifts are those of its p and s levels at Γ, which were told apart once beforehand. Its edges are less sure for that.", "The Fermi level has reached r²SCAN's own conduction band, whose carriers hold it back, so the barriers are less sure. The edges are read just behind the relaxed atoms.", "A negative barrier's size isn't reliable, since the edges were corrected after the charge had settled, and the k-mesh misses the band's extremum. It means that there is little or no barrier, and that the other is about the gap."]}, "run_times": ["structure search with the learned potential PET-MAD and D3 (70 atoms): 101 s on 16 vCPUs (AMD EPYC).", "r²SCAN+rVV10 potentials and edges of a bulk crystal in our DFT code (2 atoms): 5 s on 16 vCPUs (AMD EPYC).", "HSE06 band edges of a bulk crystal in our DFT code (2 atoms): 6 s on 16 vCPUs (AMD EPYC).", "r²SCAN+rVV10 relaxation of a slab in our DFT code, 2 runs (30 to 70 atoms): 370 to 1,884 s each on 16 vCPUs (Intel Xeon).", "r²SCAN+rVV10 single point of a slab in our DFT code, 2 runs (30 to 70 atoms): 435 to 2,339 s each on 16 vCPUs (Intel Xeon).", "r²SCAN+rVV10 relaxation of a slab in our DFT code (40 atoms): 74 s on 16 vCPUs (Intel Xeon).", "r²SCAN+rVV10 single point of a slab in our DFT code (40 atoms): 67 s on 16 vCPUs (Intel Xeon)."]}